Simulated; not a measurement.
{"formula": "RhNb3S6", "space_group": "P6_322", "property": "orbital make-up of the electronic states", "method": {"name": "r²SCAN, with Löwdin's projections of the states", "program": "our DFT code", "known_error": "In our tests on 61 crystals, our DFT code and VASP agreed within 0.05 eV on a centre and 1 point on a share nine times in ten, but another choice of orbitals often changes a share by 10 to 60% of itself, and typically moves a centre by 0.1 eV, or by 0.3 for an early metal's d and 0.7 for a metal's p."}, "notes": ["Our DFT code projects the states on free atoms' orbitals, made orthogonal by Löwdin's method, and our own script averages over energy, so counts and shares are approximate.", "A shell's centre is the mean energy of the middle 80% of its filled states, over all its element's atoms, and its marks are the means around their 10% and 90% points. Its count includes its share of the bonds, so a formally empty shell has one too.", "Energies are from the Fermi level, and states are counted down to −12 eV, or −17 for Nb 4d and S 3p. A shell may have gaps between its marks, so its centre is a mean and needn't be a level. Weight in a distant band can pull a mark far out, and the centre too.", "Densities of states are of both spins, and are converged to about 5%, except beside narrow peaks and in dips. Those at the Fermi level are averaged over about 0.1 eV, so beside a steep edge they take in its tail.", "The rest of the states lies in shells that aren't named, such as most elements' outer s, or in no orbital, as between the atoms. Most metals' empty p shells aren't projected on, so their neighbours' counts and shares take in part of that weight."], "structure": {"cell": {"a": 5.79, "c": 12.027}, "sites": [["Rh", "2c", "1/3", "2/3", 0.25], ["Nb", "2a", 0, 0, 0], ["Nb", "4f", "1/3", "2/3", 0.5041], ["S", "12i", -0.0008, 0.3318, 0.6302]], "relaxed_in": "r²SCAN", "starting_structure": "a guess, made by putting other elements into another crystal's structure, and relaxing or resizing it with learned potentials"}, "values": {"filled_shells": {"Rh 4d": {"electrons_per_atom": 7.9, "centre_eV": -3.36, "lower_mark_eV": -6.2, "upper_mark_eV": -1.2}, "Nb 4d": {"electrons_per_atom": 4.2, "centre_eV": null, "lower_mark_eV": null, "upper_mark_eV": -0.8}, "S 3p": {"electrons_per_atom": 4.4, "centre_eV": -4.47, "lower_mark_eV": -6.6, "upper_mark_eV": -2.1}}, "states_at_the_fermi_level_per_eV_per_atom": 0.29, "mean_states_per_eV_per_atom_in_ranges_from_the_fermi_level": {"−1.5 to 0 eV": 0.37, "−0.3 to 0 eV": 0.29, "0 to 0.3 eV": 0.48, "0 to 1.5 eV": 0.27}, "shares_at_the_fermi_level_percent": {"Nb 4d": 46, "S 3p": 24, "Rh 4d": 23, "the rest": 7}, "states_at_the_fermi_level_per_eV_per_atom_of_its_element": {"Rh 4d": 0.68, "Nb 4d": 0.45, "S 3p": 0.12}}, "ground_state": {"method": "r²SCAN", "program": "our DFT code", "energy_above_hull_meV_per_atom": 0, "magnetic_order": "none"}, "notes_on_the_results": {"notes": ["Part of Nb 4d lies far down, among the s bands, which pull its lower mark down to −9.6 eV, and can pull its centre too, which comes out at −3.55 eV, so neither is given as a value.", "Within 1.5 eV of the Fermi level the density of states, per eV and atom and averaged over about 0.1 eV, is highest (0.58) at +0.55 eV. It stays above half of that from −0.03 to +0.78 eV. Unaveraged, it is under 0.002, as in a gap or a very light band, from about +1.05 to +1.45 eV."]}, "run_times": {"this_property": ["Our DFT code, r²SCAN single point with density of states (20 atoms, 147 k-points, 1,014-point k-mesh for the density of states): 52 s on 16 vCPUs (AMD EPYC)."]}}